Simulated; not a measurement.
{"material": "Pm-3m SrHg(110) on P31c Si₃N₄(10-10)", "family": "metals on semiconductors and insulators", "design": {"substrate": "Si3N4 P31c", "film": "SrHg", "fit": 1}, "method": "One abrupt interface between two stoichiometric slabs in vacuum, at 0 K, with the film strained to the substrate. Indices are on the axes of each space group's standard setting. Each crystal was relaxed beforehand in r²SCAN+rVV10 in VASP. The learned potential PET-MAD ranked its faces and endings, and with D3 chose the arrangement, and but for magnetic metals and some other magnets set the film's thinning and inner displacements and each slab's far face, which DFT holds as they are. r²SCAN+rVV10 in our DFT code (PAW, 480 eV, dipole correction) relaxed up to 6 Å on each side of the interface, and the same atoms of each slab alone, for up to three pairs of endings. The values are those of the pair with the highest work of separation less the cost of its two cuts, which is the potential's less what the bare slabs gain in DFT. Band edges are those of the unstrained bulk crystals in HSE06, plus any spin–orbit shift from r²SCAN in VASP, lined up by the atoms' potentials in each slab's middle, and followed to the interface along any field there.", "check_against_measurements": {"summary": "The barriers were compared with published measurements on 249 pairs, whatever face was measured and with a pair's two barriers related by its measured gap, and were 0.45 eV off for electrons and 0.53 for holes (root mean square), with the largest misses on wide gaps. Their differences between two substrates under one metal beat predicting none, though for electrons only narrowly without the gaps of over 5 eV, but those between two metals on one substrate didn't: they were 0.44 eV off against 0.38, though 70% of those measured at 0.2 eV or more had the right sign. The works were compared with those of 62 pairs, mostly from liquid drops on ceramics or glass and then raised by 28% (the median by which the solid metals' calculated surface energies exceed their liquids' measured surface tensions), and were 0.76 J/m² too high on average, most of all on nitrides, SiC and diamond, and their differences were worse than predicting none (1.04 against 0.54 J/m²). The dipole is unchecked. Where two metals' barriers were calculated to differ by 0.65 eV or more, the measured difference was typically a third of that, so a ranking of metals is the calculation's, and may not hold in real contacts. The 25 electron barriers that were calculated at 0.6 eV or less, with 1.5 eV or more for holes, were 0.5 eV too low on average. About a fifth of the library was added after this comparison: most of its magnets, ordered alloys and semimetals, every crystal of over 24 atoms, and those with Pr, Nd or a noble gas. Eleven electron barriers with those metals, seven of them Cr's, were then 0.77 eV off, or 0.43 without Cr on BN, which was 2.2 eV too low. Three more were stopped unfinished.", "properties": {"electron barrier": {"bar": "missed, with an error in a change of substrate of 0.63 eV, against a bar of 0.40 and 1.31 for predicting no change", "least_change_taken_as_resolved": "0.65 eV"}, "hole barrier": {"bar": "missed, with an error in a change of substrate of 0.80 eV, against a bar of 0.40 and 1.71 for predicting no change", "least_change_taken_as_resolved": "0.8 eV"}}, "failed": {"a barrier's change between two metals on one substrate": "an error of 0.44 eV, against a bar of 0.40 and 0.38 for predicting no change", "work of separation": "an error in a change of 1.04 J/m², against a bar of 0.45 and 0.54 for predicting no change"}}, "known_limit": "Against measurements of liquid metals on crystals with a gap, this method's works of separation did worse than predicting no change. They are those of ideal, clean faces, and can be many times the measured ones, above all on diamond, SiC and nitrides.", "warnings": ["Only those faces of Si₃N₄ that have small cells were tried, so it may have one of lower energy.", "Nothing tests how far the two crystals would react in time, or whether this interface could be grown. Other faces, endings or oxygen contents can give very different values."], "caution": "Some of these results are doubtful; see the notes after them.", "substrate": {"formula": "Si3N4", "space_group": "P31c", "lattice_lengths_A": [7.744, 7.744, 5.614], "face": "(10-10)", "cells_in_the_ending": 1, "outer_planes_before_relaxing": "Si, SiN at 0.7 Å, N₄ at 1.2 Å, Si at 1.7 Å (the cut goes through a plane of Si₂, and leaves it partly filled, with Si)", "on_the_relaxed_bare_face": "each element's outermost atom lies at a depth of 0.0 Å for Si and 0.1 Å for N", "hse06_gap_eV": 6.14, "r2scan_rvv10_gap_without_spin_orbit_coupling_eV": 5.31, "spin_orbit_coupling_included": false, "bare_ionisation_energy_eV": 6.66, "bare_electron_affinity_eV": 0.52}, "film": {"formula": "SrHg", "space_group": "Pm-3m", "lattice_lengths_A": [3.949, 3.949, 3.949], "face": "(110)", "cells_in_the_ending": 1, "outer_planes_before_relaxing": "SrHg, SrHg at 2.8 Å", "on_the_relaxed_bare_face": "each element's outermost atom lies at a depth of 0.0 Å for Sr and 0.3 Å for Hg", "note": "The lattice lengths are the unstrained crystal's, and the bare levels the strained film's.", "bare_work_function_eV": 2.9}, "fit": "2 cells of SrHg(110) on 1 of Si₃N₄(10-10), with [1-10] along [0001], in 43.5 Å² and 104 atoms; the film is strained by +0.5% and −1.9% in the plane and +0.9% along its normal", "values": {"electron_barrier_eV": 3.12, "hole_barrier_eV": 3.02, "work_of_separation_J_per_m2": 2.26, "shortest_distance_across_A": 2.51, "interface_dipole_eV": -0.73}, "standard_errors": {}, "definitions": {"electron_barrier_eV": "The substrate's conduction edge less the Fermi level.", "hole_barrier_eV": "The Fermi level less the substrate's valence edge.", "work_of_separation_J_per_m2": "The energy to part the interface into two relaxed slabs, with the film still strained.", "shortest_distance_across_A": "The shortest distance between an atom of the substrate and one of the film.", "interface_dipole_eV": "How far joining raises the film's levels against the substrate's, from where a common vacuum level puts them."}, "search": ["the learned potential PET-MAD, with D3's dispersion, relaxed 32 placings of 2 pairs of endings, and has a work of separation of 2.34 J/m² for this one", "Si₃N₄ ends, before relaxing and in one cell of its face, in Si, SiN at 0.7 Å, N₄ at 1.2 Å, Si at 1.7 Å (the cut goes through a plane of Si₂, and leaves it partly filled, with Si)", "SrHg ends, before relaxing and in one cell of its face, in SrHg, SrHg at 2.8 Å"], "other_endings": [], "bonding": "shortest distance across 2.51 Å (Sr–N, the film's atom first); contacts within 1.17 times their covalent radii and 0.7 Å of both atoms' shortest: Sr–N 9.2 per nm² at 2.51–3.09 Å, Hg–Si 2.3 per nm² at 2.61 Å, Sr–Si 4.6 per nm² at 3.16–3.24 Å", "structure": {"cell_A": [[5.614, 0.0, 0.0], [0.0, 7.744, 0.0], [0.0, 0.0, 46.08]], "symbols": "Si Si N N N N N Si Si Si Si N N N N N N Si Si Si Si N N N N N Si Si Si Si N N N N N Si Si Si Si N N N N N N Si Si Si Si N N N N N Si Si Si Si N N N N N Si Si Si Si N N N N N N Si Si Si Si N N N N N Si Si Sr Hg Sr Hg Sr Hg Sr Hg Sr Hg Sr Hg Sr Hg Sr Hg Sr Hg Sr Hg", "substrate_atoms": 84, "positions_from_the_learned_potential_A": [[5.57, 0.75, 6.76], [2.64, 2.34, 7.39], [1.6, 1.05, 6.91], [4.28, 1.63, 7.24], [2.19, 3.83, 7.04], [0.08, 6.88, 7.26], [2.95, 6.31, 7.61], [1.68, 7.31, 7.87], [4.45, 6.42, 8.38], [4.41, 1.58, 9.05], [2.66, 4.72, 8.36], [4.35, 4.86, 9.05], [2.89, 2.3, 9.21], [1.59, 7.73, 9.54], [4.46, 7.7, 9.55], [0.17, 2.43, 9.54], [1.47, 4.97, 9.67], [5.58, 4.11, 9.98], [1.6, 1.61, 10.07], [1.62, 6.41, 10.62], [4.44, 7.4, 11.22], [0.22, 6.51, 11.64], [3.02, 6.5, 11.62], [5.3, 3.87, 11.71], [1.53, 1.69, 11.79], [4.34, 1.16, 12.09], [5.61, 2.3, 12.36], [5.61, 5.22, 12.75], [2.81, 1.35, 12.91], [2.81, 6.17, 13.3], [1.53, 5.03, 13.57], [4.34, 5.56, 13.87], [2.49, 7.74, 13.95], [0.22, 2.66, 14.05], [3.02, 2.63, 14.07], [1.64, 3.56, 14.48], [4.45, 2.56, 15.06], [4.45, 5.5, 15.61], [2.81, 0.22, 15.63], [4.34, 1.03, 15.88], [3.02, 6.32, 16.16], [1.64, 3.87, 16.18], [4.45, 3.87, 16.18], [0.22, 6.32, 16.21], [1.53, 1.03, 16.49], [5.61, 0.22, 16.73], [1.64, 5.5, 16.76], [1.64, 2.56, 17.31], [4.45, 3.56, 17.88], [0.22, 2.63, 18.3], [3.02, 2.66, 18.32], [5.3, 0.0, 18.42], [1.53, 5.56, 18.5], [4.34, 5.03, 18.8], [5.61, 6.17, 19.07], [5.61, 1.35, 19.45], [2.81, 5.22, 19.62], [2.81, 2.3, 20.0], [1.53, 1.16, 20.27], [4.36, 1.73, 20.58], [2.5, 3.88, 20.69], [0.22, 6.5, 20.76], [3.03, 6.5, 20.75], [1.64, 7.41, 21.16], [4.43, 6.43, 21.75], [4.43, 1.65, 22.29], [2.78, 4.11, 22.4], [4.28, 4.98, 22.73], [3.01, 2.45, 22.85], [1.65, 7.7, 22.84], [4.4, 0.02, 22.82], [0.12, 2.35, 23.17], [1.55, 4.88, 23.35], [5.51, 4.68, 23.96], [1.66, 1.57, 23.38], [1.66, 6.45, 24.04], [4.42, 7.38, 24.48], [0.09, 6.31, 24.78], [2.91, 6.83, 25.15], [5.14, 3.79, 25.39], [1.5, 1.57, 25.12], [4.39, 1.04, 25.51], [5.5, 2.24, 24.94], [2.66, 0.68, 26.01], [4.95, 1.77, 39.32], [2.14, 3.7, 39.16], [2.14, 1.77, 36.45], [4.95, 3.71, 36.53], [4.95, 1.77, 33.68], [2.15, 3.71, 33.68], [2.16, 1.76, 30.99], [4.96, 3.85, 30.68], [4.97, 1.79, 28.02], [2.09, 3.78, 28.37], [4.95, 5.64, 39.32], [2.14, 7.58, 39.16], [2.14, 5.64, 36.45], [4.95, 7.58, 36.53], [4.95, 5.64, 33.68], [2.15, 7.58, 33.68], [2.15, 5.65, 30.93], [4.94, 7.36, 30.53], [4.78, 5.54, 27.09], [2.15, 7.6, 28.43]], "relaxed_positions_A": [[5.57, 0.75, 6.76], [2.64, 2.34, 7.39], [1.6, 1.05, 6.91], [4.28, 1.63, 7.24], [2.19, 3.83, 7.04], [0.08, 6.88, 7.26], [2.95, 6.31, 7.61], [1.68, 7.31, 7.87], [4.45, 6.42, 8.38], [4.41, 1.58, 9.05], [2.66, 4.72, 8.36], [4.35, 4.86, 9.05], [2.89, 2.3, 9.21], [1.59, 7.73, 9.54], [4.46, 7.7, 9.55], [0.17, 2.43, 9.54], [1.47, 4.97, 9.67], [5.58, 4.11, 9.98], [1.6, 1.61, 10.07], [1.62, 6.41, 10.62], [4.44, 7.4, 11.22], [0.22, 6.51, 11.64], [3.02, 6.5, 11.62], [5.3, 3.87, 11.71], [1.53, 1.69, 11.79], [4.34, 1.16, 12.09], [5.61, 2.3, 12.36], [5.61, 5.22, 12.75], [2.81, 1.35, 12.91], [2.81, 6.17, 13.3], [1.53, 5.03, 13.57], [4.34, 5.56, 13.87], [2.49, 7.74, 13.95], [0.22, 2.66, 14.05], [3.02, 2.63, 14.07], [1.64, 3.56, 14.48], [4.45, 2.56, 15.06], [4.45, 5.5, 15.61], [2.81, 0.22, 15.63], [4.34, 1.03, 15.88], [3.02, 6.32, 16.16], [1.64, 3.87, 16.18], [4.45, 3.87, 16.18], [0.22, 6.32, 16.21], [1.53, 1.03, 16.49], [5.61, 0.22, 16.73], [1.64, 5.5, 16.76], [1.64, 2.56, 17.31], [4.45, 3.56, 17.88], [0.22, 2.63, 18.3], [3.02, 2.66, 18.32], [5.3, 0.0, 18.42], [1.53, 5.56, 18.5], [4.34, 5.03, 18.8], [5.61, 6.17, 19.07], [5.61, 1.35, 19.45], [2.81, 5.22, 19.62], [2.81, 2.3, 20.0], [1.53, 1.16, 20.27], [4.36, 1.73, 20.58], [2.51, 3.88, 20.69], [0.21, 6.51, 20.76], [3.03, 6.5, 20.74], [1.64, 7.4, 21.16], [4.43, 6.43, 21.76], [4.43, 1.65, 22.3], [2.78, 4.11, 22.41], [4.28, 4.98, 22.73], [3.0, 2.45, 22.85], [1.66, 7.7, 22.84], [4.41, 0.02, 22.83], [0.12, 2.35, 23.17], [1.55, 4.89, 23.35], [5.5, 4.69, 23.98], [1.66, 1.57, 23.39], [1.66, 6.46, 24.05], [4.42, 7.38, 24.5], [0.09, 6.32, 24.78], [2.91, 6.84, 25.15], [5.14, 3.79, 25.4], [1.5, 1.56, 25.12], [4.4, 1.05, 25.52], [5.5, 2.25, 24.95], [2.66, 0.68, 26.05], [4.92, 1.76, 39.25], [2.11, 3.69, 39.1], [2.11, 1.76, 36.39], [4.92, 3.7, 36.47], [4.92, 1.76, 33.61], [2.11, 3.7, 33.61], [2.11, 1.75, 30.97], [4.91, 3.87, 30.66], [4.97, 1.81, 28.03], [2.12, 3.82, 28.4], [4.92, 5.63, 39.25], [2.11, 7.56, 39.1], [2.11, 5.63, 36.39], [4.92, 7.57, 36.47], [4.92, 5.63, 33.61], [2.11, 7.57, 33.61], [2.09, 5.63, 30.95], [4.88, 7.29, 30.44], [4.87, 5.56, 27.17], [2.16, 7.53, 28.46]], "largest_force_eV_per_A": 0.069}, "notes_on_the_results": {"warnings": ["The slab of Si₃N₄ carries a field, by which its levels are put 0.20 eV lower at the interface than in its middle. The values are less sure for that.", "Alone, the slab of Si₃N₄ has states deep in its gap, as a face that isn't fully reconstructed does. Its bare levels, the dipole and the work may therefore be far from a real surface's, and so may the line-up where the crystals hardly bond."]}, "run_times": ["structure search with the learned potential PET-MAD and D3 (104 atoms): 451 s on 16 vCPUs (AMD EPYC).", "r²SCAN+rVV10 potentials and edges of a bulk crystal in our DFT code (28 atoms): 8 s on 16 vCPUs (AMD EPYC).", "HSE06 band edges of a bulk crystal in our DFT code (28 atoms): 12 s on 16 vCPUs (AMD EPYC).", "r²SCAN+rVV10 relaxation of a slab in our DFT code, 3 runs (20 to 104 atoms): 43 to 367 s each on 16 vCPUs (Intel Xeon).", "r²SCAN+rVV10 single point of a slab in our DFT code, 3 runs (20 to 104 atoms): 40 to 177 s each on 16 vCPUs (Intel Xeon)."]}